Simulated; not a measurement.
{"series": "Thermal ALD from Ni(CO)4 and SiCl4 and then H2", "what_changes": "the film or its face", "about": "These values are gathered from the members' own records, and the series may have further members that aren't given here. A pair of members is compared in the methods that have both. The methods disagree on it if two put it in opposite orders, each by more than any stated margin, and it's otherwise too close to tell if one is within that margin. Signs are counted likewise. A percentage is null where the mean size is within the margin. Agreement between methods doesn't show that they're right.", "quantities": [{"quantity": "the lowest temperature at which the precursor by itself goes on depositing its metal, or a carbide, nitride, oxide or phosphide of it, in K", "methods_and_checks": ["Our own mean-field simulations of thermal ALD on one face of the film, every 25 °C from 50 to 650 °C, with rate constants from plane-wave DFT: rev-vdW-DF2's structures and vibrations, and each functional's single points. Doses are 10 Pa of the precursor for 2 s and 100 Pa of each co-reactant for 10 s. optB88-vdW is close kin to rev-vdW-DF2, and RPBE has no dispersion, which can give a molecule a false barrier to landing. The model has only the film's own surface and buries free carbon only where a quantity says so, so it can miss the decomposition that ends a real window. It assumes that by-products never return, so that an uphill cycle can run, that a dose of Si or B limits itself, and that just one layer of a compound film can react in a cycle, and mixes freely. It also assumes that H and a co-reactant's own species don't crowd the precursor's, though in DFT's layers they do. Many windows rest on that, so a note gives rev-vdW-DF2's value with shared crowding where it differs. Each cycle has its own list of steps, whose choice can change a carbon-bearing precursor's growth hundreds of times, and decide whether there is any. A full layer can jam, since a step's products need their whole size in it, which can give a false lack of growth. Growth can be very sensitive to those sizes: making one residue 7% smaller cut one cycle's a hundredfold, and giving fragments that differ only in H their own sizes, in place of one, moved some onsets by over 200 K, in several functionals alike. Growth counts as the film's where it's near its composition, the precursor doesn't go on depositing with its residues, and no one foreign solid stays favoured, with over one atom a nm² of its foreign elements on the face, through all the doses (in unlimited growth, the precursor's) of the last cycle, or of most of the last ones where they swing. One usually is after some dose, so a real film may be impure. Growth doesn't count as self-limited where a longer dose of the precursor, or of a co-reactant with Al or Zn, was found to raise the deposit steeply, to several layers. All four functionals put every checked deposition from a halide, a carbonyl or RuO4 too far uphill, by about half of its enthalpy's mean size, so a lack of growth, or etching, may be false even where they agree. This model missed our pass mark against published processes (70% of each outcome right, and temperatures within 50 K, better than guessing their median and 75% in order). So did an earlier version, whose cases guided its changes. It ran at its own doses, on flat faces, and is fitted to no case, but wasn't built blind to any. Growth counted, self-limited or not, at any temperature that the paper tried, unless one foreign solid stayed favoured. The figures are rev-vdW-DF2's. Its new cases are too few for a pass. Of 6 processes that grew the metal, it grew it in 3, but all of those are just old cases with one more dose. In 6 that grew an oxide or a nitride, it grew no metal, but nothing else either. For 7 precursors, its temperatures of decomposition were a mean 219 K from the published ones (42% of the absolute temperature; +162 K with its sign), or 120 K (23%; +40 K) if their carbon can become graphite, against 85 K for guessing their median. Many of the published ones are only upper bounds, and one is disputed. On the old cases, which are no test of the changes, it grew the metal in 19 of the 24 that did (RPBE in 4, and rev-vdW-DF2 in 2 if every adsorbate crowds every other), and wrongly in 3 of the 11 that didn't. It was off by 78 K (16%; +58 K) in 18 lowest reported temperatures of growth, against 47 K for guessing, and by 267 K (50%; +255 K) in 8 of decomposition, or 126 K (24%; +37 K) with graphite, against 86 K. Temperatures outside 50 to 650 °C count as those ends, and without graphite 9 of the 15 precursors didn't decompose below 650 °C. Most of the processes that grew the metal burn the ligands of Ru, Rh or Ir, and none confirms the model's growth from a chloride, or of a silicide or an aluminide. The model also missed our pass mark on published processes for Co, Cu, Ni, Pt, W and four nitrides, with no silicide or aluminide among them. They were listed beforehand, but the model was then changed after runs on closely related cycles, and a few weren't calculated. In rev-vdW-DF2 it grew the metal in 13 of 15 that did (7 if every adsorbate crowds every other, and 4 in RPBE), though two of those were only a Cu precursor's own decomposition. The count stayed at 13 until more of nitrogen's steps were added, which made it 14, but that came after these results had been seen, so the gain is no test. It grew the metal in just 2 of 12 more that had been set aside as poorer tests. It grew a conducting nitride in 2 of 10 that did, and only from 450 °C. Of 28 that gave an oxide, another nitride or nothing, it wrongly grew the conductor in 11 (4 with that crowding), and nothing in 14. With O₂ or O₃ as the only co-reactant, all 12 processes of Co, Cu, Ni and W really gave oxides, but it gave the metal in 7. It was off by a mean 122 K (23% of the absolute temperature; +89 K with its sign) in 11 lowest reported temperatures of growth, most of all on the nitrides, against 79 K for guessing their median. In 11 temperatures of decomposition, many only bounds and none on Cu or Ni, it was off by 264 K (51%; +264 K), or 135 K (26%; +84 K) with graphite, against 66 K. Those figures count as 650 °C the 2 that didn't grow below that, and the 7 that didn't decompose (1 with graphite)."], "members": [{"member": "NiSi(010)", "note": "Perhaps lower in rev-vdW-DF2 and optB88-vdW. Any metal from the precursor by itself grows at this compound face's rates, though it would soon cover the face, so such growth may be false. The precursor's carbon has no sink in the model's main runs, so any that stays shuts the face, and limits the growth by assumption. A lack of deposition by the precursor alone, or a window's upper end, is therefore no sign that it's stable. In the other limit, if its carbon can also become graphite with no barrier, which may be too easy, the precursor alone first goes on depositing at 50 °C in rev-vdW-DF2. Only bare C atoms and chains become graphite, so any other fragments can jam the face, and delay that by over 100 K. Near or below the simulated amounts of Ni*, DFT's layers rebuild the face or react, so their saturation is unsure, and a real face may go on reacting.", "rev-vdW-DF2": 323.0, "r²SCAN+rVV10": 348.0, "optB88-vdW": 323.0, "RPBE": 598.0}, {"member": "NiSi(111)", "note": "No temperature can be given in RPBE. Any metal from the precursor by itself grows at this compound face's rates, though it would soon cover the face, so such growth may be false. The precursor's carbon has no sink in the model's main runs, so any that stays shuts the face, and limits the growth by assumption. A lack of deposition by the precursor alone, or a window's upper end, is therefore no sign that it's stable. In the other limit, if its carbon can also become graphite with no barrier, which may be too easy, the precursor alone first goes on depositing at 250 °C in rev-vdW-DF2. Only bare C atoms and chains become graphite, so any other fragments can jam the face, and delay that by over 100 K.", "rev-vdW-DF2": 523.0, "r²SCAN+rVV10": 548.0, "optB88-vdW": 548.0}, {"member": "NiSi₂(111)", "note": "No temperature can be given in RPBE. With shared crowding, none. Any metal from the precursor by itself grows at this compound face's rates, though it would soon cover the face, so such growth may be false. The precursor's carbon has no sink in the model's main runs, so any that stays shuts the face, and limits the growth by assumption. A lack of deposition by the precursor alone, or a window's upper end, is therefore no sign that it's stable. In the other limit, if its carbon can also become graphite with no barrier, which may be too easy, the precursor alone first goes on depositing at 275 °C in rev-vdW-DF2. Only bare C atoms and chains become graphite, so any other fragments can jam the face, and delay that by over 100 K. Near or below the simulated amounts of Ni*, DFT's layers rebuild the face or react, so their saturation is unsure, and a real face may go on reacting.", "rev-vdW-DF2": 548.0, "r²SCAN+rVV10": 548.0, "optB88-vdW": 498.0}, {"member": "δ-Ni₂Si(100)", "note": "Perhaps lower in rev-vdW-DF2, r²SCAN+rVV10, optB88-vdW and RPBE. Any metal from the precursor by itself grows at this compound face's rates, though it would soon cover the face, so such growth may be false. The precursor's carbon has no sink in the model's main runs, so any that stays shuts the face, and limits the growth by assumption. A lack of deposition by the precursor alone, or a window's upper end, is therefore no sign that it's stable. In the other limit, if its carbon can also become graphite with no barrier, which may be too easy, the precursor alone first goes on depositing at 50 °C in rev-vdW-DF2. Only bare C atoms and chains become graphite, so any other fragments can jam the face, and delay that by over 100 K.", "rev-vdW-DF2": 323.0, "r²SCAN+rVV10": 323.0, "optB88-vdW": 323.0, "RPBE": 323.0}], "agreement": {"margin": 25.0, "all methods but RPBE": {"on_each_member's_sign": {"agree": 4, "disagree": 0}, "on_each_pair's_order": {"agree": 4, "disagree": 0, "too_close_to_tell": 2}}, "all methods": {"on_each_member's_sign": {"agree": 4, "disagree": 0}, "on_each_pair's_order": {"agree": 4, "disagree": 0, "too_close_to_tell": 2}}, "r²SCAN+rVV10 against rev-vdW-DF2": {"on_each_member's_sign": {"agree": 4, "disagree": 0}, "on_each_pair's_order": {"agree": 4, "disagree": 0, "too_close_to_tell": 2}, "mean_difference": 12.5, "mean_absolute_difference_as_percent_of_the_mean_size": 2.9, "mean_absolute_difference_in_changes_between_members_as_percent_of_their_mean_size": 11.4}, "optB88-vdW against rev-vdW-DF2": {"on_each_member's_sign": {"agree": 4, "disagree": 0}, "on_each_pair's_order": {"agree": 4, "disagree": 0, "too_close_to_tell": 2}, "mean_difference": -6.25, "mean_absolute_difference_as_percent_of_the_mean_size": 4.4, "mean_absolute_difference_in_changes_between_members_as_percent_of_their_mean_size": 25.7}, "RPBE against rev-vdW-DF2": {"on_each_member's_sign": {"agree": 2, "disagree": 0}, "on_each_pair's_order": {"agree": 0, "disagree": 0, "too_close_to_tell": 1}, "mean_difference": 138.0, "mean_absolute_difference_as_percent_of_the_mean_size": 42.6, "mean_absolute_difference_in_changes_between_members_as_percent_of_their_mean_size": null}}}, {"quantity": "the lowest temperature at which the precursor by itself goes on depositing if its carbon can also become graphite with no barrier, in K", "methods_and_checks": ["Our own mean-field simulations of thermal ALD on one face of the film, every 25 °C from 50 to 650 °C, with rate constants from plane-wave DFT: rev-vdW-DF2's structures and vibrations, and each functional's single points. Doses are 10 Pa of the precursor for 2 s and 100 Pa of each co-reactant for 10 s. optB88-vdW is close kin to rev-vdW-DF2, and RPBE has no dispersion, which can give a molecule a false barrier to landing. The model has only the film's own surface and buries free carbon only where a quantity says so, so it can miss the decomposition that ends a real window. It assumes that by-products never return, so that an uphill cycle can run, that a dose of Si or B limits itself, and that just one layer of a compound film can react in a cycle, and mixes freely. It also assumes that H and a co-reactant's own species don't crowd the precursor's, though in DFT's layers they do. Many windows rest on that, so a note gives rev-vdW-DF2's value with shared crowding where it differs. Each cycle has its own list of steps, whose choice can change a carbon-bearing precursor's growth hundreds of times, and decide whether there is any. A full layer can jam, since a step's products need their whole size in it, which can give a false lack of growth. Growth can be very sensitive to those sizes: making one residue 7% smaller cut one cycle's a hundredfold, and giving fragments that differ only in H their own sizes, in place of one, moved some onsets by over 200 K, in several functionals alike. Growth counts as the film's where it's near its composition, the precursor doesn't go on depositing with its residues, and no one foreign solid stays favoured, with over one atom a nm² of its foreign elements on the face, through all the doses (in unlimited growth, the precursor's) of the last cycle, or of most of the last ones where they swing. One usually is after some dose, so a real film may be impure. Growth doesn't count as self-limited where a longer dose of the precursor, or of a co-reactant with Al or Zn, was found to raise the deposit steeply, to several layers. All four functionals put every checked deposition from a halide, a carbonyl or RuO4 too far uphill, by about half of its enthalpy's mean size, so a lack of growth, or etching, may be false even where they agree. This model missed our pass mark against published processes (70% of each outcome right, and temperatures within 50 K, better than guessing their median and 75% in order). So did an earlier version, whose cases guided its changes. It ran at its own doses, on flat faces, and is fitted to no case, but wasn't built blind to any. Growth counted, self-limited or not, at any temperature that the paper tried, unless one foreign solid stayed favoured. The figures are rev-vdW-DF2's. Its new cases are too few for a pass. Of 6 processes that grew the metal, it grew it in 3, but all of those are just old cases with one more dose. In 6 that grew an oxide or a nitride, it grew no metal, but nothing else either. For 7 precursors, its temperatures of decomposition were a mean 219 K from the published ones (42% of the absolute temperature; +162 K with its sign), or 120 K (23%; +40 K) if their carbon can become graphite, against 85 K for guessing their median. Many of the published ones are only upper bounds, and one is disputed. On the old cases, which are no test of the changes, it grew the metal in 19 of the 24 that did (RPBE in 4, and rev-vdW-DF2 in 2 if every adsorbate crowds every other), and wrongly in 3 of the 11 that didn't. It was off by 78 K (16%; +58 K) in 18 lowest reported temperatures of growth, against 47 K for guessing, and by 267 K (50%; +255 K) in 8 of decomposition, or 126 K (24%; +37 K) with graphite, against 86 K. Temperatures outside 50 to 650 °C count as those ends, and without graphite 9 of the 15 precursors didn't decompose below 650 °C. Most of the processes that grew the metal burn the ligands of Ru, Rh or Ir, and none confirms the model's growth from a chloride, or of a silicide or an aluminide. The model also missed our pass mark on published processes for Co, Cu, Ni, Pt, W and four nitrides, with no silicide or aluminide among them. They were listed beforehand, but the model was then changed after runs on closely related cycles, and a few weren't calculated. In rev-vdW-DF2 it grew the metal in 13 of 15 that did (7 if every adsorbate crowds every other, and 4 in RPBE), though two of those were only a Cu precursor's own decomposition. The count stayed at 13 until more of nitrogen's steps were added, which made it 14, but that came after these results had been seen, so the gain is no test. It grew the metal in just 2 of 12 more that had been set aside as poorer tests. It grew a conducting nitride in 2 of 10 that did, and only from 450 °C. Of 28 that gave an oxide, another nitride or nothing, it wrongly grew the conductor in 11 (4 with that crowding), and nothing in 14. With O₂ or O₃ as the only co-reactant, all 12 processes of Co, Cu, Ni and W really gave oxides, but it gave the metal in 7. It was off by a mean 122 K (23% of the absolute temperature; +89 K with its sign) in 11 lowest reported temperatures of growth, most of all on the nitrides, against 79 K for guessing their median. In 11 temperatures of decomposition, many only bounds and none on Cu or Ni, it was off by 264 K (51%; +264 K), or 135 K (26%; +84 K) with graphite, against 66 K. Those figures count as 650 °C the 2 that didn't grow below that, and the 7 that didn't decompose (1 with graphite)."], "members": [{"member": "NiSi(010)", "note": "Perhaps lower in rev-vdW-DF2 and optB88-vdW. Any metal from the precursor by itself grows at this compound face's rates, though it would soon cover the face, so such growth may be false. The precursor's carbon has no sink in the model's main runs, so any that stays shuts the face, and limits the growth by assumption. A lack of deposition by the precursor alone, or a window's upper end, is therefore no sign that it's stable. In the other limit, if its carbon can also become graphite with no barrier, which may be too easy, the precursor alone first goes on depositing at 50 °C in rev-vdW-DF2. Only bare C atoms and chains become graphite, so any other fragments can jam the face, and delay that by over 100 K. Near or below the simulated amounts of Ni*, DFT's layers rebuild the face or react, so their saturation is unsure, and a real face may go on reacting.", "rev-vdW-DF2": 323.0, "r²SCAN+rVV10": 348.0, "optB88-vdW": 323.0, "RPBE": 598.0}, {"member": "NiSi(111)", "note": "No temperature can be given in RPBE. Any metal from the precursor by itself grows at this compound face's rates, though it would soon cover the face, so such growth may be false. The precursor's carbon has no sink in the model's main runs, so any that stays shuts the face, and limits the growth by assumption. A lack of deposition by the precursor alone, or a window's upper end, is therefore no sign that it's stable. In the other limit, if its carbon can also become graphite with no barrier, which may be too easy, the precursor alone first goes on depositing at 250 °C in rev-vdW-DF2. Only bare C atoms and chains become graphite, so any other fragments can jam the face, and delay that by over 100 K.", "rev-vdW-DF2": 523.0, "r²SCAN+rVV10": 548.0, "optB88-vdW": 548.0}, {"member": "NiSi₂(111)", "note": "No temperature can be given in RPBE. With shared crowding, none. Any metal from the precursor by itself grows at this compound face's rates, though it would soon cover the face, so such growth may be false. The precursor's carbon has no sink in the model's main runs, so any that stays shuts the face, and limits the growth by assumption. A lack of deposition by the precursor alone, or a window's upper end, is therefore no sign that it's stable. In the other limit, if its carbon can also become graphite with no barrier, which may be too easy, the precursor alone first goes on depositing at 275 °C in rev-vdW-DF2. Only bare C atoms and chains become graphite, so any other fragments can jam the face, and delay that by over 100 K. Near or below the simulated amounts of Ni*, DFT's layers rebuild the face or react, so their saturation is unsure, and a real face may go on reacting.", "rev-vdW-DF2": 548.0, "r²SCAN+rVV10": 548.0, "optB88-vdW": 498.0}, {"member": "δ-Ni₂Si(100)", "note": "Perhaps lower in rev-vdW-DF2, r²SCAN+rVV10, optB88-vdW and RPBE. Any metal from the precursor by itself grows at this compound face's rates, though it would soon cover the face, so such growth may be false. The precursor's carbon has no sink in the model's main runs, so any that stays shuts the face, and limits the growth by assumption. A lack of deposition by the precursor alone, or a window's upper end, is therefore no sign that it's stable. In the other limit, if its carbon can also become graphite with no barrier, which may be too easy, the precursor alone first goes on depositing at 50 °C in rev-vdW-DF2. Only bare C atoms and chains become graphite, so any other fragments can jam the face, and delay that by over 100 K.", "rev-vdW-DF2": 323.0, "r²SCAN+rVV10": 323.0, "optB88-vdW": 323.0, "RPBE": 323.0}], "agreement": {"margin": 25.0, "all methods but RPBE": {"on_each_member's_sign": {"agree": 4, "disagree": 0}, "on_each_pair's_order": {"agree": 4, "disagree": 0, "too_close_to_tell": 2}}, "all methods": {"on_each_member's_sign": {"agree": 4, "disagree": 0}, "on_each_pair's_order": {"agree": 4, "disagree": 0, "too_close_to_tell": 2}}, "r²SCAN+rVV10 against rev-vdW-DF2": {"on_each_member's_sign": {"agree": 4, "disagree": 0}, "on_each_pair's_order": {"agree": 4, "disagree": 0, "too_close_to_tell": 2}, "mean_difference": 12.5, "mean_absolute_difference_as_percent_of_the_mean_size": 2.9, "mean_absolute_difference_in_changes_between_members_as_percent_of_their_mean_size": 11.4}, "optB88-vdW against rev-vdW-DF2": {"on_each_member's_sign": {"agree": 4, "disagree": 0}, "on_each_pair's_order": {"agree": 4, "disagree": 0, "too_close_to_tell": 2}, "mean_difference": -6.25, "mean_absolute_difference_as_percent_of_the_mean_size": 4.4, "mean_absolute_difference_in_changes_between_members_as_percent_of_their_mean_size": 25.7}, "RPBE against rev-vdW-DF2": {"on_each_member's_sign": {"agree": 2, "disagree": 0}, "on_each_pair's_order": {"agree": 0, "disagree": 0, "too_close_to_tell": 1}, "mean_difference": 138.0, "mean_absolute_difference_as_percent_of_the_mean_size": 42.6, "mean_absolute_difference_in_changes_between_members_as_percent_of_their_mean_size": null}}}, {"quantity": "the width of the film's window of self-limited growth up to 400 °C, in K (25 for each temperature in it)", "methods_and_checks": ["Our own mean-field simulations of thermal ALD on one face of the film, every 25 °C from 50 to 650 °C, with rate constants from plane-wave DFT: rev-vdW-DF2's structures and vibrations, and each functional's single points. Doses are 10 Pa of the precursor for 2 s and 100 Pa of each co-reactant for 10 s. optB88-vdW is close kin to rev-vdW-DF2, and RPBE has no dispersion, which can give a molecule a false barrier to landing. The model has only the film's own surface and buries free carbon only where a quantity says so, so it can miss the decomposition that ends a real window. It assumes that by-products never return, so that an uphill cycle can run, that a dose of Si or B limits itself, and that just one layer of a compound film can react in a cycle, and mixes freely. It also assumes that H and a co-reactant's own species don't crowd the precursor's, though in DFT's layers they do. Many windows rest on that, so a note gives rev-vdW-DF2's value with shared crowding where it differs. Each cycle has its own list of steps, whose choice can change a carbon-bearing precursor's growth hundreds of times, and decide whether there is any. A full layer can jam, since a step's products need their whole size in it, which can give a false lack of growth. Growth can be very sensitive to those sizes: making one residue 7% smaller cut one cycle's a hundredfold, and giving fragments that differ only in H their own sizes, in place of one, moved some onsets by over 200 K, in several functionals alike. Growth counts as the film's where it's near its composition, the precursor doesn't go on depositing with its residues, and no one foreign solid stays favoured, with over one atom a nm² of its foreign elements on the face, through all the doses (in unlimited growth, the precursor's) of the last cycle, or of most of the last ones where they swing. One usually is after some dose, so a real film may be impure. Growth doesn't count as self-limited where a longer dose of the precursor, or of a co-reactant with Al or Zn, was found to raise the deposit steeply, to several layers. All four functionals put every checked deposition from a halide, a carbonyl or RuO4 too far uphill, by about half of its enthalpy's mean size, so a lack of growth, or etching, may be false even where they agree. This model missed our pass mark against published processes (70% of each outcome right, and temperatures within 50 K, better than guessing their median and 75% in order). So did an earlier version, whose cases guided its changes. It ran at its own doses, on flat faces, and is fitted to no case, but wasn't built blind to any. Growth counted, self-limited or not, at any temperature that the paper tried, unless one foreign solid stayed favoured. The figures are rev-vdW-DF2's. Its new cases are too few for a pass. Of 6 processes that grew the metal, it grew it in 3, but all of those are just old cases with one more dose. In 6 that grew an oxide or a nitride, it grew no metal, but nothing else either. For 7 precursors, its temperatures of decomposition were a mean 219 K from the published ones (42% of the absolute temperature; +162 K with its sign), or 120 K (23%; +40 K) if their carbon can become graphite, against 85 K for guessing their median. Many of the published ones are only upper bounds, and one is disputed. On the old cases, which are no test of the changes, it grew the metal in 19 of the 24 that did (RPBE in 4, and rev-vdW-DF2 in 2 if every adsorbate crowds every other), and wrongly in 3 of the 11 that didn't. It was off by 78 K (16%; +58 K) in 18 lowest reported temperatures of growth, against 47 K for guessing, and by 267 K (50%; +255 K) in 8 of decomposition, or 126 K (24%; +37 K) with graphite, against 86 K. Temperatures outside 50 to 650 °C count as those ends, and without graphite 9 of the 15 precursors didn't decompose below 650 °C. Most of the processes that grew the metal burn the ligands of Ru, Rh or Ir, and none confirms the model's growth from a chloride, or of a silicide or an aluminide. The model also missed our pass mark on published processes for Co, Cu, Ni, Pt, W and four nitrides, with no silicide or aluminide among them. They were listed beforehand, but the model was then changed after runs on closely related cycles, and a few weren't calculated. In rev-vdW-DF2 it grew the metal in 13 of 15 that did (7 if every adsorbate crowds every other, and 4 in RPBE), though two of those were only a Cu precursor's own decomposition. The count stayed at 13 until more of nitrogen's steps were added, which made it 14, but that came after these results had been seen, so the gain is no test. It grew the metal in just 2 of 12 more that had been set aside as poorer tests. It grew a conducting nitride in 2 of 10 that did, and only from 450 °C. Of 28 that gave an oxide, another nitride or nothing, it wrongly grew the conductor in 11 (4 with that crowding), and nothing in 14. With O₂ or O₃ as the only co-reactant, all 12 processes of Co, Cu, Ni and W really gave oxides, but it gave the metal in 7. It was off by a mean 122 K (23% of the absolute temperature; +89 K with its sign) in 11 lowest reported temperatures of growth, most of all on the nitrides, against 79 K for guessing their median. In 11 temperatures of decomposition, many only bounds and none on Cu or Ni, it was off by 264 K (51%; +264 K), or 135 K (26%; +84 K) with graphite, against 66 K. Those figures count as 650 °C the 2 that didn't grow below that, and the 7 that didn't decompose (1 with graphite)."], "members": [{"member": "NiSi(010)", "note": "Any metal from the precursor by itself grows at this compound face's rates, though it would soon cover the face, so such growth may be false. The precursor's carbon has no sink in the model's main runs, so any that stays shuts the face, and limits the growth by assumption. A lack of deposition by the precursor alone, or a window's upper end, is therefore no sign that it's stable. In the other limit, if its carbon can also become graphite with no barrier, which may be too easy, the precursor alone first goes on depositing at 50 °C in rev-vdW-DF2. Only bare C atoms and chains become graphite, so any other fragments can jam the face, and delay that by over 100 K. At 325 °C in RPBE, where no growth is given, Ni starts to deposit within 200 more cycles, though perhaps not as the pure film. A functional was run so long at one temperature at most, so growth may start late at others too. Near or below the simulated amounts of Ni*, DFT's layers rebuild the face or react, so their saturation is unsure, and a real face may go on reacting.", "rev-vdW-DF2": 0.0, "r²SCAN+rVV10": 0.0, "optB88-vdW": 0.0, "RPBE": 0.0}, {"member": "NiSi(111)", "note": "Any metal from the precursor by itself grows at this compound face's rates, though it would soon cover the face, so such growth may be false. The precursor's carbon has no sink in the model's main runs, so any that stays shuts the face, and limits the growth by assumption. A lack of deposition by the precursor alone, or a window's upper end, is therefore no sign that it's stable. In the other limit, if its carbon can also become graphite with no barrier, which may be too easy, the precursor alone first goes on depositing at 250 °C in rev-vdW-DF2. Only bare C atoms and chains become graphite, so any other fragments can jam the face, and delay that by over 100 K.", "rev-vdW-DF2": 0.0, "r²SCAN+rVV10": 0.0, "optB88-vdW": 0.0, "RPBE": 0.0}, {"member": "NiSi₂(111)", "note": "Any metal from the precursor by itself grows at this compound face's rates, though it would soon cover the face, so such growth may be false. The precursor's carbon has no sink in the model's main runs, so any that stays shuts the face, and limits the growth by assumption. A lack of deposition by the precursor alone, or a window's upper end, is therefore no sign that it's stable. In the other limit, if its carbon can also become graphite with no barrier, which may be too easy, the precursor alone first goes on depositing at 275 °C in rev-vdW-DF2. Only bare C atoms and chains become graphite, so any other fragments can jam the face, and delay that by over 100 K. Near or below the simulated amounts of Ni*, DFT's layers rebuild the face or react, so their saturation is unsure, and a real face may go on reacting.", "rev-vdW-DF2": 0.0, "r²SCAN+rVV10": 0.0, "optB88-vdW": 0.0, "RPBE": 0.0}, {"member": "δ-Ni₂Si(100)", "note": "Any metal from the precursor by itself grows at this compound face's rates, though it would soon cover the face, so such growth may be false. The precursor's carbon has no sink in the model's main runs, so any that stays shuts the face, and limits the growth by assumption. A lack of deposition by the precursor alone, or a window's upper end, is therefore no sign that it's stable. In the other limit, if its carbon can also become graphite with no barrier, which may be too easy, the precursor alone first goes on depositing at 50 °C in rev-vdW-DF2. Only bare C atoms and chains become graphite, so any other fragments can jam the face, and delay that by over 100 K.", "rev-vdW-DF2": 0.0, "r²SCAN+rVV10": 0.0, "optB88-vdW": 0.0, "RPBE": 0.0}], "agreement": {"margin": 25.0, "all methods but RPBE": {"on_each_member's_sign": {"agree": 0, "disagree": 0, "too_close_to_tell": 4}, "on_each_pair's_order": {"agree": 0, "disagree": 0, "too_close_to_tell": 6}}, "all methods": {"on_each_member's_sign": {"agree": 0, "disagree": 0, "too_close_to_tell": 4}, "on_each_pair's_order": {"agree": 0, "disagree": 0, "too_close_to_tell": 6}}, "r²SCAN+rVV10 against rev-vdW-DF2": {"on_each_member's_sign": {"agree": 0, "disagree": 0, "too_close_to_tell": 4}, "on_each_pair's_order": {"agree": 0, "disagree": 0, "too_close_to_tell": 6}, "mean_difference": 0.0, "mean_absolute_difference_as_percent_of_the_mean_size": null, "mean_absolute_difference_in_changes_between_members_as_percent_of_their_mean_size": null}, "optB88-vdW against rev-vdW-DF2": {"on_each_member's_sign": {"agree": 0, "disagree": 0, "too_close_to_tell": 4}, "on_each_pair's_order": {"agree": 0, "disagree": 0, "too_close_to_tell": 6}, "mean_difference": 0.0, "mean_absolute_difference_as_percent_of_the_mean_size": null, "mean_absolute_difference_in_changes_between_members_as_percent_of_their_mean_size": null}, "RPBE against rev-vdW-DF2": {"on_each_member's_sign": {"agree": 0, "disagree": 0, "too_close_to_tell": 4}, "on_each_pair's_order": {"agree": 0, "disagree": 0, "too_close_to_tell": 6}, "mean_difference": 0.0, "mean_absolute_difference_as_percent_of_the_mean_size": null, "mean_absolute_difference_in_changes_between_members_as_percent_of_their_mean_size": null}}}]}